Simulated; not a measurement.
{"material": "amorphous Mg₄₄Al₂₉Si₂₇ oxide", "family": "silicate, aluminate and oxynitride glasses", "design": {"Al": 29, "Mg": 44, "Sr": 0, "La": 0, "Y": 0, "Sc": 0, "Ta": 0, "Ti": 0, "nitrogen": 0}, "nominal_atomic_percent": {"Mg": 18.22, "Al": 12.01, "Si": 11.18, "O": 58.59}, "method": "One small cell of this glass, which a learned potential quenched from the melt. r²SCAN in the DFT code relaxed the atoms without spin, in a cell whose volume the potential had set, and HSE06 was run on the result. A gap lies between a cell's highest filled and lowest empty levels at Γ, so tail and defect states count. The formation energy is from the elements' crystals and O₂ and N₂ molecules, with no correction. The quench is many orders of magnitude faster than any real melt's, and the glass has no hydrogen or pores, so a deposited film may be denser or lighter. This composition may crystallise or unmix when it is really melted.", "check_against_measurements": "None of these values has been checked against measurements.", "atoms_in_the_cell": {"Al": 10, "Mg": 15, "O": 48, "Si": 9}, "shows_crystalline_order": false, "formation_energy_ev_per_atom": -2.984, "r2scan_gap_ev": 4.172, "hse06_gap_ev": 5.262, "relaxation": {"converged": true, "steps": 5, "energy_change_ev": -0.052, "largest_force_left_ev_per_angstrom": 0.051}, "structure_from_the_learned_potential": {"cubic_cell_side_angstrom": 10.006, "positions_angstrom": {"Al": [[6.251, 7.465, 7.852], [1.895, 2.463, 4.367], [8.295, 5.313, 3.694], [9.024, 7.449, 9.581], [7.412, 9.682, 2.864], [4.734, 3.366, 5.726], [3.934, 9.361, 8.05], [8.11, 4.578, 9.657], [0.384, 9.642, 4.515], [1.77, 8.077, 9.683]], "Mg": [[6.161, 7.383, 4.789], [8.447, 8.484, 6.627], [9.224, 2.922, 4.738], [5.386, 2.942, 9.364], [2.844, 3.051, 1.156], [6.911, 9.815, 9.732], [1.317, 7.443, 6.955], [1.571, 0.542, 1.988], [5.122, 5.21, 3.153], [4.744, 1.543, 3.18], [6.68, 6.997, 1.443], [0.009, 7.962, 2.468], [3.398, 8.113, 2.938], [1.296, 5.197, 9.539], [5.988, 0.206, 5.785]], "O": [[2.45, 8.486, 8.126], [1.816, 3.054, 8.469], [4.282, 7.039, 4.416], [0.504, 1.393, 4.641], [9.056, 9.38, 3.388], [6.874, 6.209, 3.3], [9.737, 6.023, 2.927], [2.743, 1.965, 2.93], [9.546, 1.495, 8.359], [1.042, 1.846, 0.636], [7.057, 1.335, 2.298], [5.302, 6.588, 9.047], [1.592, 9.024, 3.316], [4.096, 4.371, 0.106], [7.136, 7.009, 6.412], [8.665, 4.933, 5.373], [9.717, 3.896, 9.486], [4.222, 1.69, 0.571], [7.484, 4.799, 8.053], [5.101, 1.774, 5.099], [7.31, 8.796, 1.35], [8.175, 2.854, 6.538], [0.202, 8.609, 5.898], [7.095, 3.505, 0.617], [7.749, 8.296, 8.63], [2.593, 2.681, 5.937], [6.146, 4.416, 5.746], [5.255, 8.779, 7.068], [6.907, 1.569, 8.69], [2.601, 9.395, 0.674], [4.407, 3.257, 7.536], [0.229, 8.293, 0.58], [8.182, 3.615, 3.096], [8.163, 6.154, 0.401], [0.37, 6.787, 8.613], [0.903, 3.889, 3.961], [4.95, 9.423, 9.571], [4.49, 9.704, 2.314], [7.841, 0.332, 6.573], [2.702, 6.584, 9.988], [4.76, 6.483, 1.613], [3.309, 0.925, 7.809], [1.53, 4.565, 1.445], [3.86, 4.493, 4.573], [2.352, 6.078, 6.179], [5.534, 3.375, 2.688], [2.225, 6.157, 3.44], [6.452, 9.187, 4.223]], "Si": [[4.229, 5.984, 0.126], [2.99, 2.432, 7.468], [1.102, 5.092, 2.884], [8.088, 1.563, 7.578], [4.096, 0.084, 0.788], [7.554, 4.462, 6.493], [6.996, 2.951, 2.161], [0.475, 2.462, 9.287], [3.134, 5.94, 4.836]]}}, "structure_relaxed_by_dft": {"cubic_cell_side_angstrom": 10.006, "positions_angstrom": {"Al": [[6.237, 7.473, 7.847], [1.897, 2.465, 4.364], [8.289, 5.311, 3.701], [9.028, 7.44, 9.575], [7.414, 9.69, 2.856], [4.728, 3.362, 5.726], [3.93, 9.357, 8.052], [8.113, 4.575, 9.661], [0.378, 9.643, 4.527], [1.779, 8.093, 9.682]], "Mg": [[6.154, 7.405, 4.794], [8.451, 8.48, 6.634], [9.228, 2.931, 4.755], [5.381, 2.934, 9.365], [2.86, 3.051, 1.166], [6.902, 9.805, 9.725], [1.32, 7.423, 6.94], [1.546, 0.545, 1.989], [5.126, 5.217, 3.156], [4.746, 1.551, 3.177], [6.676, 7.002, 1.439], [0.032, 7.962, 2.485], [3.416, 8.122, 2.935], [1.286, 5.2, 9.519], [6.005, 0.223, 5.788]], "O": [[2.454, 8.465, 8.118], [1.827, 3.069, 8.474], [4.285, 7.022, 4.405], [0.5, 1.398, 4.634], [9.07, 9.401, 3.365], [6.881, 6.223, 3.307], [9.729, 6.016, 2.925], [2.742, 1.969, 2.928], [9.554, 1.482, 8.355], [1.051, 1.836, 0.618], [7.042, 1.348, 2.307], [5.297, 6.595, 9.055], [1.603, 9.029, 3.323], [4.104, 4.376, 0.118], [7.125, 7.027, 6.41], [8.67, 4.933, 5.384], [9.717, 3.884, 9.483], [4.23, 1.686, 0.581], [7.478, 4.791, 8.059], [5.116, 1.78, 5.091], [7.314, 8.799, 1.346], [8.167, 2.843, 6.536], [0.198, 8.579, 5.882], [7.086, 3.514, 0.619], [7.748, 8.289, 8.632], [2.612, 2.659, 5.929], [6.146, 4.406, 5.739], [5.256, 8.799, 7.062], [6.91, 1.562, 8.687], [2.595, 9.407, 0.682], [4.405, 3.255, 7.542], [0.229, 8.277, 0.59], [8.166, 3.617, 3.112], [8.169, 6.149, 0.408], [0.362, 6.783, 8.595], [0.904, 3.894, 3.97], [4.938, 9.406, 9.586], [4.491, 9.717, 2.314], [7.854, 0.323, 6.573], [2.692, 6.581, 9.988], [4.748, 6.5, 1.613], [3.302, 0.93, 7.84], [1.531, 4.565, 1.446], [3.85, 4.483, 4.561], [2.365, 6.065, 6.174], [5.519, 3.384, 2.671], [2.216, 6.161, 3.433], [6.471, 9.202, 4.23]], "Si": [[4.221, 5.991, 0.13], [2.994, 2.431, 7.474], [1.094, 5.089, 2.885], [8.092, 1.552, 7.574], [4.091, 0.082, 0.791], [7.551, 4.453, 6.492], [6.986, 2.958, 2.165], [0.481, 2.453, 9.275], [3.133, 5.931, 4.828]]}}, "run_times": ["a learned potential's quench at 7 K/ps in LAMMPS, 4 melts to a run, 4 runs (401 atoms): 4,574 to 5,986 s each on 4 vCPUs (AMD EPYC).", "a learned potential's quench of 6 small cells in LAMMPS (82 atoms): 294 s on 4 vCPUs (AMD EPYC).", "r²SCAN relaxation, 6 runs (82 atoms): 16 to 39 s each on 16 vCPUs (AMD EPYC, Intel Xeon).", "r²SCAN single point, 6 runs (82 atoms): 6 to 10 s each on 16 vCPUs (AMD EPYC, Intel Xeon).", "HSE06 single point, 6 runs (82 atoms): 19 to 45 s each on 16 vCPUs (AMD EPYC, Intel Xeon)."]}